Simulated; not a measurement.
{"property": "how strain changes a point defect's energies", "host": "θ-Al2O3", "formula": "Al2O3", "defect": "F on a site of O paired with Ga on a site of Al", "symbol": "F_O–Ga_Al", "method": "Plane-wave PAW DFT, in a supercell of 190 sites with one k-point away from Γ, Gaussian smearing of 0.01 eV and no symmetry, at 0 K and without vibrations, dispersion or spin–orbit coupling. Each charge starts from its own lowest site, structure and spin, which a search of many sites, rebonded shapes and random moves had found in r²SCAN and HSE06, without strain and with an older build. HSE06 relaxed the atoms to 0.005 eV/Å without strain, and to 0.01 at each strain of the series. DD-r²SCAN and r²SCAN each moved the atoms again, without strain. Each method has its own lattice and elastic constants, and its cutoff's middle is 510 eV in HSE06, 570 eV in DD-r²SCAN and 570 eV in r²SCAN. DD-r²SCAN is a dielectric-dependent global hybrid on r²SCAN, whose 33.2% of exact exchange is the inverse of r²SCAN's optical permittivity. Each relaxed cell was searched for lower electronic states. A strained one starts from the unstrained structure and magnetic order, so another form may come lower under strain. Dipoles come from the stress less the perfect supercell's, averaged over the defect's own symmetry. Charged formation energies have Kumagai and Oba's correction, with r²SCAN's static permittivity and its slope in the strain. Their dipoles take the band edge's own slope, in place of the program's estimated offset.", "known_error": "Against measurements, and as a share of their mean size, HSE06 missed the volumes of 12 dopants in Si, Ge, GaAs and diamond by 20% on average, the pressure shifts of 16 levels in Si, Ge, GaAs and InP by 19%, and the traceless dipoles of 6 defects in Si and diamond by 26%, with every clear sign right. Most of those levels' shifts are largely the band's own. No other host was checked, and so no oxide or nitride.", "definitions": "Strain and stress are positive in tension. The conventional cell's a lies along x and its b in the plane of x and y, and tensors are listed as xx, yy, zz, yz, xz and xy. The elastic dipole is minus the formation energy's slope in the strain, with the atoms' chemical potentials fixed. The relaxation volume is that energy's slope in the pressure, where 1 Å³ is 6.24 meV/GPa. It's the crystal's change of volume at a fixed number of sites. An atom's listed neighbours are only its nearest, and may leave out bonds that are over about a tenth longer. A charged defect's values depend on where its electrons go, and have the Fermi level tied to the valence band's top unless they name the conduction band. Where a strain splits either edge, dipoles and slopes take its mean, while the series takes the highest valence state and the lowest conduction one. Under biaxial strain the crystal is a film on the named plane with a free face, and under uniaxial stress a bar along the named direction with free sides, both by linear elasticity. The values hold only for the printed form and its copies under the host's symmetry. Any form on an unlike site or along an unlike bond wasn't strained, though it can lie close in energy and have slopes of the other sign.", "notes": ["At the charge +1: In the search this pair lay above its separated parts at every Fermi level, so it isn't bound, and would last only while they can't move."], "host_crystal": {"space_group": "C2/m", "a_b_c_Å": {"HSE06": [11.802, 2.908, 5.615], "DD-r²SCAN": [11.706, 2.886, 5.578], "r²SCAN": [11.809, 2.91, 5.621]}, "β_in_HSE06_degrees": 104.1, "volume_per_atom_Å3": {"HSE06": 9.35, "DD-r²SCAN": 9.14, "r²SCAN": 9.37}, "bulk_modulus_GPa": {"HSE06": 203, "DD-r²SCAN": 219, "r²SCAN": 203}, "elastic_constants_in_HSE06_GPa": {"C11": 295, "C12": 123, "C13": 148, "C15": -30, "C22": 427, "C23": 72, "C25": 16, "C33": 443, "C35": 16, "C44": 81, "C46": 23, "C55": 112, "C66": 132}, "band_gap_eV": {"HSE06": 6.6, "DD-r²SCAN": 8.9, "r²SCAN": 5.57}, "gap_under_pressure_meV_per_GPa": {"HSE06": 45.4, "DD-r²SCAN": 45.2, "r²SCAN": 44.9}, "dipole_to_add_per_unit_charge_for_the_conduction_band_in_HSE06_eV": [8.7, 9.1, 10.5, 0.0, -1.7, 0.0]}, "states": [{"charge": 1, "net_spin_μB": 0, "structure_in_HSE06": {"point_group_within_0.1_Å": "m", "in_words": "One Ga has 3 O at 1.78 to 1.80 Å and 1 F at 1.96 Å, and lies 0.22 Å from a site of Al, which in the perfect crystal has 4 neighbours at a mean 1.76 Å. One F has 1 Ga at 1.96 Å and 2 Al at 2.04 Å, and lies on a site of O, which in the perfect crystal has 3 neighbours at a mean 1.83 Å.", "nearest_atoms_Å": ["Ga 0.24 0.00 0.95", "F -0.24 0.00 -0.95", "O 1.15 -1.53 1.00", "O 1.15 1.53 1.00", "O -1.18 0.00 2.05", "Al 0.12 1.55 -2.22", "Al 0.12 -1.56 -2.22"]}, "Bader_charges_and_volumes_in_HSE06": "Ga +2.01 e and 8.0 Å³; F -0.88 e and 11.7 Å³; the perfect host's Al +2.58 e and 3.3 Å³; the perfect host's O -1.72 e and 13.4 Å³", "elastic_dipole_eV": {"HSE06": [3.9, 5.7, 5.2, 0.0, 0.4, 0.0], "DD-r²SCAN": [3.9, 5.8, 4.9, 0.0, 0.4, 0.0], "r²SCAN": [3.6, 5.4, 4.9, 0.0, 0.3, 0.0]}, "relaxation_volume_Å3": {"HSE06": 3.8, "DD-r²SCAN": 3.5, "r²SCAN": 3.5}, "relaxation_volume_with_the_Fermi_level_at_the_conduction_band_Å3": {"HSE06": 11.1, "DD-r²SCAN": 10.7, "r²SCAN": 10.7}, "slopes_of_the_formation_energy": {"meV_per_%_of_biaxial_strain": {"(0 0 1)": {"HSE06": -71, "DD-r²SCAN": -72, "r²SCAN": -65}}, "meV_per_%_of_strain_under_uniaxial_stress": {"[1 0 0]": {"HSE06": -10, "DD-r²SCAN": -11, "r²SCAN": -8}}}}, {"charge": -1, "net_spin_μB": 0, "structure_in_HSE06": {"point_group_within_0.1_Å": "m", "in_words": "One Ga has 2 O at 1.91 Å and 1 O at 2.13 Å, and lies 0.39 Å from a site of Al, which in the perfect crystal has 4 neighbours at a mean 1.76 Å. One F lies between the sites, with 2 Al at 1.84 Å. A site of O, which in the perfect crystal has 3 neighbours at a mean 1.83 Å, is empty, with 1 Ga at 1.39 Å and 2 Al at 1.98 Å from its middle.", "nearest_atoms_Å": ["Ga 0.82 0.00 0.93", "F -1.19 0.00 -0.55", "Al -2.37 1.37 -0.88", "Al -2.37 -1.37 -0.88", "O 1.75 1.51 1.66", "O 1.76 -1.51 1.66", "Al 0.71 1.54 -1.58", "Al 0.71 -1.53 -1.58", "O -0.56 0.00 2.56"]}, "Bader_charges_and_volumes_in_HSE06": "Ga +0.81 e and 14.8 Å³; F -0.96 e and 9.7 Å³", "elastic_dipole_eV": {"HSE06": [9.7, 9.2, 9.3, 0.0, -3.0, 0.0], "DD-r²SCAN": [10.1, 9.4, 9.3, 0.0, -3.0, 0.0], "r²SCAN": [9.7, 9.2, 9.2, 0.0, -2.8, 0.0]}, "relaxation_volume_Å3": {"HSE06": 7.4, "DD-r²SCAN": 7.0, "r²SCAN": 7.3}, "relaxation_volume_with_the_Fermi_level_at_the_conduction_band_Å3": {"HSE06": 0.1, "DD-r²SCAN": -0.3, "r²SCAN": 0.1}, "slopes_of_the_formation_energy": {"meV_per_%_of_biaxial_strain": {"(0 0 1)": {"HSE06": -136, "DD-r²SCAN": -141, "r²SCAN": -137}}, "meV_per_%_of_strain_under_uniaxial_stress": {"[1 0 0]": {"HSE06": -35, "DD-r²SCAN": -38, "r²SCAN": -37}}}}], "levels": [{"transition": "(+1/-1)", "above_the_valence_band_eV": {"HSE06": 5.2, "DD-r²SCAN": 6.53, "r²SCAN": 4.35}, "growth_of_its_distance_from_the_valence_band_meV_per_GPa": {"HSE06": 11, "DD-r²SCAN": 11, "r²SCAN": 12}, "growth_of_its_distance_from_the_conduction_band_meV_per_GPa": {"HSE06": 34, "DD-r²SCAN": 34, "r²SCAN": 33}}], "agreement_of_the_methods": "Each of the defect's volumes and slopes has 3 methods. Of the 9 that aren't close to zero, they agree on every sign, and their range is a median 7% of the largest size. They agree on the order of the charges' volumes.", "series_in_HSE06": {"hydrostatic_pressure": {"volume_change_%": [-1.5, 0.0, 1.5], "pressure_GPa": [3.14, 0.0, -2.96], "band_gap_eV": [6.74, 6.601, 6.464], "charge_+1": {"change_in_formation_energy_meV": [73, 0, -74], "the_same_at_the_conduction_band_meV": [213, 0, -210], "mean_distance_from_Ga_to_its_3_nearest_O_Å": [1.78, 1.785, 1.791], "mean_distance_from_F_to_its_1_nearest_Ga_Å": [1.947, 1.957, 1.967]}, "charge_-1": {"change_in_formation_energy_meV": [139, 0, -141], "mean_distance_from_Ga_to_its_3_nearest_O_Å": [1.974, 1.986, 1.998], "mean_distance_from_F_to_its_2_nearest_Al_Å": [1.84, 1.841, 1.841]}, "(+1/-1)_above_the_valence_band_eV": [5.236, 5.203, 5.17]}, "biaxial_strain_on_(0 0 1)": {"strain_%": [-2.0, -1.0, 0.0, 1.0, 2.0], "stress_GPa": [-8.42, -4.26, 0.0, 4.25, 8.42], "volume_change_per_unit_strain": 1.5, "band_gap_eV": [6.832, 6.719, 6.601, 6.475, 6.341], "rise_of_the_valence_top_beyond_its_mean_slope_meV": [-4, 0, 0, 0, -1], "charge_+1": {"change_in_formation_energy_meV": [137, 71, 0, -73, -146], "the_same_at_the_conduction_band_meV": [368, 189, 0, -198, -406], "mean_distance_from_Ga_to_its_3_nearest_O_Å": [1.771, 1.778, 1.785, 1.793, 1.801], "mean_distance_from_F_to_its_1_nearest_Ga_Å": [1.957, 1.958, 1.957, 1.955, 1.953]}, "charge_-1": {"change_in_formation_energy_meV": [280, 136, 0, -137, -280], "mean_distance_from_Ga_to_its_3_nearest_O_Å": [1.972, 1.978, 1.986, 1.994, 2.005], "mean_distance_from_F_to_its_2_nearest_Al_Å": [1.828, 1.834, 1.841, 1.846, 1.851]}, "(+1/-1)_above_the_valence_band_eV": [5.275, 5.236, 5.203, 5.171, 5.136]}, "uniaxial_stress_along_[1 0 0]": {"strain_%": [-1.0, 0.0, 1.0], "stress_GPa": [-2.06, 0.0, 2.1], "volume_change_per_unit_strain": 0.44, "band_gap_eV": [6.627, 6.601, 6.574], "charge_+1": {"change_in_formation_energy_meV": [10, 0, -12], "the_same_at_the_conduction_band_meV": [36, 0, -38], "mean_distance_from_Ga_to_its_3_nearest_O_Å": [1.784, 1.785, 1.786], "mean_distance_from_F_to_its_1_nearest_Ga_Å": [1.951, 1.957, 1.964]}, "charge_-1": {"change_in_formation_energy_meV": [39, 0, -31], "mean_distance_from_Ga_to_its_3_nearest_O_Å": [1.984, 1.986, 1.987], "mean_distance_from_F_to_its_2_nearest_Al_Å": [1.841, 1.841, 1.84]}, "(+1/-1)_above_the_valence_band_eV": [5.218, 5.203, 5.193]}}, "run_times": ["HSE06 relaxation and search for lower states of the perfect supercell, in the DFT code (190 atoms): 25 s on one H200.", "HSE06 relaxation and search for lower states, in the DFT code, 2 runs (190 atoms): 27 to 32 s each on one H100.", "HSE06 relaxations and searches for lower states under strain of the perfect supercell, in the DFT code, 3 runs (190 atoms): 43 to 73 s each on one H200.", "HSE06 relaxations and searches for lower states under strain, in the DFT code, 2 runs (190 atoms): 160 to 235 s each on one H100.", "DD-r²SCAN relaxation and search for lower states of the perfect supercell, in the DFT code (190 atoms): 34 s on one H200.", "DD-r²SCAN relaxation and search for lower states, in the DFT code, 2 runs (190 atoms): 34 to 42 s each on one H100.", "r²SCAN relaxation and search for lower states of the perfect supercell, in the DFT code (190 atoms): 121 s on 8 vCPUs (AMD EPYC).", "r²SCAN relaxation and search for lower states, in the DFT code, 2 runs (190 atoms): 146 to 162 s each on 8 vCPUs (AMD EPYC 9755)."]}